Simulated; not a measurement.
{"reaction": "Sc(CH3O)Br2 + CH3OH → Sc(CH3O)2Br + HBr", "what": "Protolysis in the gas: the CH3O of CH3OH takes the place of Br on Sc, and that leaves with its H.", "about": "One reaction of two uncharged molecules in the gas. The first is a precursor for atomic layer or chemical vapour deposition, a fragment of one or the product of its earlier exchanges, and the other a co-reactant, etchant, by-product or radical that it may meet. Such reactions run where doses overlap, and are only analogues of those on a surface. The reaction was listed by rule, so the same pair may react faster in another way, and its molecules may never have been made. Each is taken as a monomer, though some, such as BH3 and many of Al's, dimerise. Formulas show which atoms are joined, and no multiple bonds.", "method": {"program": "PySCF 2.15.1, in Gaussian basis sets with density fitting. Elements beyond Kr have scalar-relativistic core potentials, and lighter ones no relativity.", "search": "The learned potential OrbMol-v2 searched each molecule's shapes, conformers and spins. It sought the path from random guesses with the bonds half made, and by drawing the free molecules together, and followed each saddle down on both sides. Isomers of one complex are taken to interconvert freely.", "structures": "The lowest few forms of each molecule and the lowest path's saddles were relaxed in ωB97X-D3(BJ), in def2-TZVP with def2-SVP on C and H. So were that path's intermediates, and the reactants' complex and the deepest one where the potential binds them by over 34 kJ/mol, in one whole spin. That functional also gave the harmonic vibrations (by finite differences), the dipoles, the Mayer bond orders and the Hirshfeld charges, whose free atoms are spherical, spin-restricted Hartree–Fock ones.", "energies": "Single points on those structures in def2-TZVPD, with no counterpoise correction. ωB97M-V is the main method, and each molecule has the spin that is lowest in it. Open shells are unrestricted, and so is a singlet saddle, pair's complex or molecule with a partly filled d shell, where ωB97X-D3(BJ) finds that lower. Those states were tested for stability only in that functional, from which the others start. The d⁰ molecules of Cr, Ru and Os were tested too, unless a doubt says otherwise, but are taken as open shells only where all four functionals prefer that by 8 kJ/mol or more, since exact exchange favours it. Other singlet molecules are restricted and untested. r²SCAN has no exact exchange, and usually puts barriers too low. Spin–orbit coupling is left out, but for the levels of free O, OH and halogen atoms, which are from separate first-order PBE0 runs in our DFT code.", "CCSD(T)": "On restricted Hartree–Fock orbitals with a frozen core, in def2-TZVPP, plus MP2's change on going to def2-QZVPP. It isn't extrapolated to a complete basis. Transition metals' outer s and p shells, and the d shells of Ga to Br and In to I, are correlated in these valence bases with no counterpoise correction, which overbinds their saddles and complexes (by up to 26 kJ/mol, or 39%, in a few tests in MP2).", "thermal_terms": "Ideal gases at 1 bar, of rigid rotors with unscaled harmonic vibrations, each in one conformer. The entropy of modes under about 100 cm⁻¹ is damped by Grimme's formula. All the methods share these terms.", "rates": "Transition-state theory from the free reactants over each saddle, with Eckart's tunnelling. That is in series with their meeting, as hard spheres 5 Å across, and with the products' parting, by detailed balance with such a meeting (or for a single product, with its falling apart at kT/h). They're forward rates, in the limit of high pressure, with any complex in a steady state. An error of 10 kJ/mol changes one eightfold at 300 °C. The shared entropies' error can be tenfold too, and isn't in the spread."}, "known_errors": ["Against measurements on small molecules, ωB97M-V missed three of our five marks. Its reaction enthalpies are off by 7 kJ/mol on average (8%) in 27 cases with no transition metal, which passed, and by 20 (24%) in 14 with one, which missed. Its 16 rates of abstraction are off threefold on average, which passed. Its 12 other rates are off twentyfold, and their changes between like cases by 106%, which missed. The worst are its only two of transition metals: Ti(NMe2)4 with NH3 is ten million times too slow, for no known reason, and Fe(CO)4 with H2, which changes spin, 20,000 times too fast. Its 20 activation energies are off by 7 kJ/mol (42%), which missed. In that order CCSD(T), which lacks that Ti case, is off by 6%, 16%, elevenfold, eightfold and 21%. Four more cases have no calculated rate. Nearly all the rates are of silanes and germanes, and none is of Mo, W, Ru, Rh or Ir, nor of an exchange between centres, a silylation, an addition to an oxo or a transfer of O.", "In 47 random cases with a rate, most of them small, a separate search from other random starts gave one over ten times higher in 1 (2%), by 300,000 times, and over ten times lower in 2.", "DFT refines only the potential's lowest saddle for a stage, unless that fails. "], "molecules": {"Sc(CH3O)Br2": {"spin": "singlet", "reacting_bonds": ["Sc–Br 2.45 Å, order 1.01"], "charges_e": ["Sc +0.68"], "dipole_D": 3.71, "symmetry_number": 2}, "CH3OH": {"spin": "singlet", "reacting_bonds": ["H–O 0.96 Å, order 0.98"], "dipole_D": 1.78, "symmetry_number": 1}, "Sc(CH3O)2Br": {"spin": "singlet", "reacting_bonds": ["Sc–O 1.85 Å, order 0.95"], "charges_e": ["Sc +0.76"], "dipole_D": 4.06, "symmetry_number": 2}, "HBr": {"spin": "singlet", "reacting_bonds": ["H–Br 1.42 Å, order 0.99"], "dipole_D": 0.95, "symmetry_number": 1}}, "reaction_enthalpy_at_298_K_kJ_mol": {"ωB97M-V": 28.0, "PW6B95-D3(BJ)": 29.9, "PBE0-D3(BJ)": 33.0, "r²SCAN-D4": 29.0, "CCSD(T)": 28.3, "range": "5.0 kJ/mol, 17% of their mean size", "signs": "agree"}, "of_which_zero_point_kJ_mol": -12.6, "reaction_entropy_at_298_K_J_mol_K": -8.4, "ωB97M-V_reaction_free_energy_at_1_bar_kJ_mol": {"100 °C": 31.6, "200 °C": 32.9, "300 °C": 34.2, "400 °C": 35.4}, "paths": [{"whole_spin": "singlet", "tries": 72, "path": "The lowest found. A lower one may exist.", "stages": [{"no_barrier": "On the potential the free products can fall together into the reactants' complex with no barrier. ωB97X-D3(BJ) single points at 23 places on that approach, from +2 to -187 kJ/mol over those molecules in their lowest spins, show none over 4 kJ/mol, though one between two of them wouldn't show, and that functional and basis tend to bind more than ωB97M-V does."}], "lowest_complexes_found": [{"what": "the reactants' complex", "enthalpy_over_the_free_reactants_at_298_K_kJ_mol": {"ωB97M-V": -125.1, "PW6B95-D3(BJ)": -119.5, "PBE0-D3(BJ)": -120.9, "r²SCAN-D4": -122.7, "range": "5.6 kJ/mol, 5% of their mean size", "signs": "agree"}, "entropy_at_298_K_J_mol_K": -144.6, "parting": ["Sc–Br 2.49 Å, order 0.91", "H–O 0.97 Å, order 0.93"], "forming": ["Sc–O 2.17 Å, order 0.32", "H–Br 2.97 Å, order 0.00"], "charge_on_the_first_reactants_atoms_e": -0.28}]}], "rates": {"no_saddle": "The methods enter only by the reaction's free energy, so their agreement says nothing of the rate's error.", "°C": [100, 200, 300, 400], "log10_rate_constant_cm3_per_molecule_and_s": {"ωB97M-V": [-14.0, -13.1, -12.6, -12.2], "PW6B95-D3(BJ)": [-14.2, -13.3, -12.7, -12.3], "PBE0-D3(BJ)": [-14.6, -13.7, -13.0, -12.5], "r²SCAN-D4": [-14.1, -13.2, -12.6, -12.2], "CCSD(T)": [-14.0, -13.1, -12.6, -12.2], "range": [0.6, 0.6, 0.4, 0.3]}, "ωB97M-V_log10_chance_per_collision": [-4.6, -3.8, -3.3, -2.9], "ωB97M-V_limited_at_300_°C_by": "the products' parting, so this is only a ceiling, and the need to line up can make the real rate far lower"}, "doubts": ["Some of these results are doubtful; see the notes after them."], "notes_on_the_results": {"doubts": ["At 100 °C and 1 bar a complex's free energy in ωB97M-V is 70 kJ/mol under both the free reactants' and the products'. So once collisions have cooled it the pair can be held there, and the products may come far more slowly than this rate, which counts only free reactants."]}, "run_times": ["search over shapes, conformers and spins, with the learned potential OrbMol-v2, 4 runs (2 to 12 atoms): 12 to 26 s each on 4 vCPUs (AMD EPYC, Intel Xeon).", "ωB97X-D3(BJ) relaxations and vibrations, and single points in four functionals, in PySCF, 2 runs (8 to 12 atoms): 217 to 558 s each on 8 vCPUs (AMD EPYC).", "ωB97X-D3(BJ) relaxations and vibrations, and single points in four functionals, in PySCF, 2 runs (2 to 6 atoms): 10 to 31 s each on 4 vCPUs (AMD EPYC).", "search for a reaction's path, with the learned potential OrbMol-v2 (14 atoms): 243 s on 16 vCPUs (AMD EPYC).", "ωB97X-D3(BJ) single points along a path, in PySCF (14 atoms): 606 s on 8 vCPUs (AMD EPYC).", "ωB97X-D3(BJ) relaxation of a complex, its vibrations, and single points in four functionals, in PySCF (14 atoms): 1,274 s on 8 vCPUs (AMD EPYC).", "CCSD(T) in a triple-zeta basis, and MP2 in that and a quadruple-zeta one, in PySCF, 2 runs (8 to 12 atoms): 676 to 1,659 s each on 16 vCPUs (AMD EPYC, Intel Xeon).", "CCSD(T) in a triple-zeta basis, and MP2 in that and a quadruple-zeta one, in PySCF, 2 runs (2 to 6 atoms): 6 to 21 s each on 4 vCPUs (AMD EPYC)."]}